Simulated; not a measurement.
{"title": "H dissolved in VSi₂, between its sites and at its vacancies", "series": ["H in silicides, at vacancies", "H in silicides, between the sites", "Light impurities in VSi₂, at Si vacancies", "Light impurities in VSi₂, at V vacancies", "Light impurities in VSi₂, between the sites"], "method": "Plane-wave PAW DFT in VASP 6.6.1, in a neutral periodic cell of the ideal crystal, of fixed size, with no spin–orbit coupling. The supercells have no spin, though PBEsol tested the guest's main structures for a moment. The learned potentials PET-MAD-S 1.6 and PET-OMat-S 1.0 proposed structures and shaped the optimiser's steps, and give none of the values. r²SCAN relaxed them with quicker settings: a coarse 2×2×2 k-mesh, a smearing of 0.2 eV, a cutoff of 400 eV, and softer PAW datasets, some with fewer semicore shells. Those also gave the guest's force constants, by central differences with the host held still. Its final energies are single points at 500 eV, with the recommended or harder datasets, on a 5×4×4 mesh in the coarse mesh's density (Harris's energy), extrapolated from a smearing of 0.1 eV to none. For those each structure was given any symmetry that it had within 0.1 Å, and stretched to those datasets' lattice, which was relaxed at 800 eV. r²SCAN+rVV10, PBEsol and RPBE gave single points at those structures on the coarse mesh, stretched to each one's own lattice (for r²SCAN+rVV10 only to first order, by the pressure), and take r²SCAN's correction for the mesh and its force constants. Each relaxed its own gases and elements.", "search": "Each potential relaxed the guest from starts all over the crystal and within 2.8 Å of each vacancy, and shook the lowest forms. Forms with a neighbour of another element in the vacancy, and the guest at that neighbour's site, were also sought. r²SCAN screened the unlike low ones by single points, and relaxed the likeliest. A lower form can be missed, and the guest meets no other defect or guest. Twenty random cases were searched again, harder and from another seed but with the same potentials. They gave no lower interstitial, and one trap that was 0.04 eV lower. ", "definitions": "A solution energy is that of putting one guest atom in the crystal, in the lowest form found, and is positive where that costs energy. It's static unless it has the zero-point energies, of the guest and the gas alone. At a vacancy the guest may take the empty site or lie beside it, and the removed atom joins its own pure element (diamond-cubic Si; body-centred cubic V), so those energies are lower in a crystal that is poor in that element, and the sites are not for one equilibrium. A binding energy is that gained when an interstitial guest meets a vacancy that is already there. A solubility is the guests per host atom in equilibrium with 1 bar of each named gas, for an ideal gas and guests that don't meet. Above about −2 it only says how far the guest's activity must fall for the solution to be dilute, and any compound that the guest forms with the host would cap it. Values at a temperature count the guest's own harmonic vibrations and its equivalent places, but not the host's vibrations, expansion, melting or changes of phase, which can be worth a decade or two. A relaxation volume is the defect's swelling of the crystal at a fixed shape: the rise in the cell's pressure times its volume, over the bulk modulus for an even scaling of the perfect crystal. A free crystal's can differ much where the crystal is anisotropic or its atoms shift under pressure, and a small one even in sign. The strain energy is roughly what the even swelling would release, and hasn't been taken off.", "known_errors": "We found no sound measurement for this sort of guest and host, so these values are unchecked. In tests, a still finer mesh moved solution and binding energies by up to 0.07 eV (6%) in eight cases, harder datasets at 600 eV by up to 0.04 eV (1%) in six, and a self-consistent density moved five solution energies by up to 0.03 eV (1%). Seventeen metals' vacancies were within 3% of a second program's. The fine mesh's own correction can be 0.6 eV (20 to 60%), so the other methods, which borrow it, aren't wholly independent. The cell's size wasn't tested. Relaxation volumes come from the coarse mesh, and were up to 12% off for five interstitials, and probably about 20% for copper's vacancy, though one doubtful test gave 50%.", "host": {"name": "VSi₂", "structure": "CrSi₂ type", "space_group": "P6_222 (180)", "r²SCAN lattice constants, Å": [4.532, 4.532, 6.327], "r²SCAN bulk modulus, under a uniform stretch with no relaxation, GPa": 189, "supercell": "162 sites, about 13 Å or more from their images", "formation energy, eV per atom": {"r²SCAN": -0.46, "r²SCAN+rVV10": -0.49, "PBEsol": -0.59, "RPBE": -0.45}, "r²SCAN mean Bader charges, e": {"V": 0.86, "Si": -0.43}}, "forms": {"as an interstitial": {"solution energy, eV": {"from H₂ gas": {"static": {"r²SCAN": 0.93, "r²SCAN+rVV10": 0.9, "PBEsol": 0.71, "RPBE": 1.01}, "with zero-point energies": {"r²SCAN": 1.02, "r²SCAN+rVV10": 0.99, "PBEsol": 0.8, "RPBE": 1.1}}}, "agreement": "r²SCAN, r²SCAN+rVV10, PBEsol and RPBE put the static solution energy from H₂ gas from 0.71 to 1.01 eV, a spread of 32% of r²SCAN's value.", "log₁₀ of the solubility in this form": {"under H₂": {"100 °C": {"r²SCAN": -16.8, "r²SCAN+rVV10": -16.3, "PBEsol": -13.8, "RPBE": -17.9}, "400 °C": {"r²SCAN": -11.0, "r²SCAN+rVV10": -10.7, "PBEsol": -9.3, "RPBE": -11.6}, "800 °C": {"r²SCAN": -8.3, "r²SCAN+rVV10": -8.1, "PBEsol": -7.2, "RPBE": -8.6}}}, "r²SCAN's lowest form": {"form": "The guest lies 1.64 Å from the nearest site, which is one of Si.", "guest's nearest atoms' distances, Å": {"V": [1.76, 1.76], "Si": [1.79, 1.79]}, "guest's Bader charge, e": -0.69, "guest's Bader volume, Å³": 4.1, "quanta of the guest's vibrations, meV": [123, 137, 187], "relaxation volume, Å³": 2.7, "strain energy of the fixed cell, eV": 0.0, "atoms around the guest (x y z from it, Å)": "V -1.15 -0.83 1.04; V 1.15 -0.83 -1.04; Si -1.28 0.55 -1.12; Si 1.28 0.55 1.12; Si -1.18 1.79 1.07; Si 1.18 1.79 -1.07; Si 1.11 -2.18 1.07; Si -1.11 -2.18 -1.07; V 0.00 1.13 3.16; V 0.00 1.13 -3.16; V -1.14 3.09 -1.05; V 1.14 3.09 1.05"}, "other low forms": [{"static energy over that form, eV": {"r²SCAN": 0.22, "r²SCAN+rVV10": 0.22, "PBEsol": 0.18, "RPBE": 0.2}, "in r²SCAN": {"form": "The guest lies 1.62 Å from the nearest site, which is one of Si.", "guest's nearest atoms' distances, Å": {"V": [1.73, 1.73], "Si": [1.75, 1.75]}, "guest's Bader charge, e": -0.71, "guest's Bader volume, Å³": 3.9, "quanta of the guest's vibrations, meV": [129, 137, 186], "relaxation volume, Å³": 2.8, "strain energy of the fixed cell, eV": 0.0, "atoms around the guest (x y z from it, Å)": "V -1.14 0.78 1.05; V 1.14 0.78 -1.05; Si -1.21 -0.59 -1.11; Si 1.21 -0.59 1.11; Si -1.12 -1.85 1.07; Si 1.12 -1.85 -1.07; Si -1.18 2.12 -1.07; Si 1.18 2.12 1.07; Si -0.01 0.08 -3.16; Si 0.01 0.08 3.16"}}]}, "at the Si vacancy": {"lone vacancy's formation energy, eV": {"r²SCAN": 2.22, "r²SCAN+rVV10": 2.34, "PBEsol": 2.53, "RPBE": 2.09}, "solution energy, with the making of the vacancy, eV": {"from H₂ gas": {"static": {"r²SCAN": 2.14, "r²SCAN+rVV10": 2.21, "PBEsol": 2.23, "RPBE": 2.16}, "with zero-point energies": {"r²SCAN": 2.17, "r²SCAN+rVV10": 2.24, "PBEsol": 2.26, "RPBE": 2.2}}}, "binding energy, eV": {"static": {"r²SCAN": 1.01, "r²SCAN+rVV10": 1.03, "PBEsol": 1.01, "RPBE": 0.93}, "with zero-point energies": {"r²SCAN": 1.07, "r²SCAN+rVV10": 1.09, "PBEsol": 1.07, "RPBE": 0.99}}, "agreement": "r²SCAN, r²SCAN+rVV10, PBEsol and RPBE put the static binding energy from 0.93 to 1.03 eV, a spread of 10% of r²SCAN's value.", "log₁₀ of the vacancies per host atom that would trap half of the guests": {"100 °C": {"r²SCAN": -15.0, "r²SCAN+rVV10": -15.3, "PBEsol": -15.0, "RPBE": -13.9}, "400 °C": {"r²SCAN": -8.6, "r²SCAN+rVV10": -8.8, "PBEsol": -8.6, "RPBE": -8.0}, "800 °C": {"r²SCAN": -5.7, "r²SCAN+rVV10": -5.8, "PBEsol": -5.7, "RPBE": -5.3}}, "in r²SCAN": {"form": "The guest lies 1.06 Å from the nearest site, which is one of Si. Site with no atom of its own within 0.7 Å: Si (1.1 Å from the guest).", "guest's nearest atoms' distances, Å": {"V": [1.84, 1.85], "Si": [1.94]}, "guest's Bader charge, e": -0.42, "guest's Bader volume, Å³": 4.9, "quanta of the guest's vibrations, meV": [72, 123, 133], "relaxation volume, Å³": -1.9, "strain energy of the fixed cell, eV": 0.0, "atoms around the guest (x y z from it, Å)": "V -1.71 0.53 0.41; V 0.53 0.53 -1.69; Si 0.63 1.79 0.43; Si -1.67 -0.81 -1.68; Si -0.51 -0.21 2.45; Si 0.56 -2.02 -1.58; Si -1.60 -2.05 0.43; V 2.91 0.56 0.43; Si -1.74 1.85 -1.70; Si 1.68 1.13 2.51; Si 2.81 -0.79 -1.66; Si 2.71 -2.02 0.43; V 1.71 -1.47 2.59"}}, "at the V vacancy": {"lone vacancy's formation energy, eV": {"r²SCAN": 3.3, "r²SCAN+rVV10": 3.36, "PBEsol": 3.22, "RPBE": 3.01}, "solution energy, with the making of the vacancy, eV": {"from H₂ gas": {"static": {"r²SCAN": 3.77, "r²SCAN+rVV10": 3.8, "PBEsol": 3.49, "RPBE": 3.58}, "with zero-point energies": {"r²SCAN": 3.82, "r²SCAN+rVV10": 3.85, "PBEsol": 3.55, "RPBE": 3.64}}}, "binding energy, eV": {"static": {"r²SCAN": 0.46, "r²SCAN+rVV10": 0.46, "PBEsol": 0.44, "RPBE": 0.44}, "with zero-point energies": {"r²SCAN": 0.49, "r²SCAN+rVV10": 0.5, "PBEsol": 0.48, "RPBE": 0.47}}, "agreement": "r²SCAN, r²SCAN+rVV10, PBEsol and RPBE put the static binding energy from 0.44 to 0.46 eV, a spread of 4% of r²SCAN's value.", "log₁₀ of the vacancies per host atom that would trap half of the guests": {"100 °C": {"r²SCAN": -7.5, "r²SCAN+rVV10": -7.5, "PBEsol": -7.2, "RPBE": -7.2}, "400 °C": {"r²SCAN": -4.5, "r²SCAN+rVV10": -4.6, "PBEsol": -4.4, "RPBE": -4.4}, "800 °C": {"r²SCAN": -3.2, "r²SCAN+rVV10": -3.2, "PBEsol": -3.1, "RPBE": -3.1}}, "in r²SCAN": {"form": "The guest lies 1.55 Å from the nearest site, which is one of V. Site with no atom of its own within 0.7 Å: V (1.6 Å from the guest).", "guest's nearest atoms' distances, Å": {"V": [1.72], "Si": [1.78, 1.85]}, "guest's Bader charge, e": -0.56, "guest's Bader volume, Å³": 4.9, "quanta of the guest's vibrations, meV": [89, 109, 182], "relaxation volume, Å³": -0.1, "strain energy of the fixed cell, eV": 0.0, "atoms around the guest (x y z from it, Å)": "V 1.07 0.76 -1.12; Si -1.19 -0.62 -1.16; Si -0.02 1.55 1.02; Si 1.05 -1.88 -1.12; Si 2.26 0.07 0.97; Si -2.31 0.07 1.01; Si -1.14 2.10 -1.15; Si 1.04 -0.57 3.02; V -1.16 0.77 3.09; Si 2.22 -2.47 1.00; Si 1.13 -0.58 -3.23"}}}, "run_times": ["a perfect crystal, relaxed in r²SCAN in VASP, 4 runs (1 to 9 atoms): 64 to 695 s each on 32 vCPUs (AMD EPYC, Intel Xeon).", "a perfect crystal, relaxed in PBEsol in VASP, 3 runs (1 to 9 atoms): 35 to 189 s each on 32 vCPUs (AMD EPYC, Intel Xeon).", "a perfect crystal, relaxed in RPBE in VASP, 3 runs (1 to 9 atoms): 33 to 356 s each on 32 vCPUs (AMD EPYC, Intel Xeon).", "a perfect crystal, relaxed in r²SCAN+rVV10 in VASP, 3 runs (1 to 9 atoms): 77 to 387 s each on 32 vCPUs (AMD EPYC).", "a reference gas, relaxed in r²SCAN in VASP, with its vibrations (2 atoms): 197 s on 16 vCPUs (AMD EPYC).", "a reference gas, relaxed in PBEsol in VASP, with its vibrations (2 atoms): 195 s on 16 vCPUs (AMD EPYC).", "a reference gas, relaxed in RPBE in VASP, with its vibrations (2 atoms): 90 s on 16 vCPUs (AMD EPYC).", "a reference gas, relaxed in r²SCAN+rVV10 in VASP, with its vibrations (2 atoms): 550 s on 16 vCPUs (AMD EPYC).", "single points in r²SCAN and r²SCAN+rVV10 in VASP, with Bader charges by critic2, and r²SCAN's levels on the fine mesh, 10 runs (161 to 163 atoms): 4,074 to 11,394 s each on 32 vCPUs (AMD EPYC, Intel Xeon).", "a PBEsol single point in VASP, on the coarse mesh, 10 runs (161 to 163 atoms): 1,096 to 1,698 s each on 16 vCPUs (AMD EPYC).", "a RPBE single point in VASP, on the coarse mesh, 10 runs (161 to 163 atoms): 1,073 to 1,967 s each on 16 vCPUs (AMD EPYC, Intel Xeon).", "a search for forms and paths with the learned potential PET-MAD-S 1.6, which only proposes structures (163 atoms): 2,126 s on 8 vCPUs (AMD EPYC).", "a search for forms and paths with the learned potential PET-OMat-S 1.0, which only proposes structures (163 atoms): 1,147 s on 8 vCPUs (AMD EPYC).", "the choice of the next runs, with any further paths from the learned potential PET-MAD-S 1.6, 5 runs: 2 to 3 s each on 4 vCPUs (AMD EPYC, Intel Xeon).", "a r²SCAN single point in VASP, to screen a proposed structure, 38 runs (161 to 163 atoms): 855 to 2,319 s each on 16 vCPUs (AMD EPYC, Intel Xeon).", "a r²SCAN relaxation in VASP, with the guest's force constants, 8 runs (162 to 163 atoms): 2,628 to 6,927 s each on 32 vCPUs (AMD EPYC).", "a r²SCAN search for a saddle in VASP, with the guest's force constants and a descent to its ends, 4 runs (163 atoms): 3,969 to 7,284 s each on 32 vCPUs (AMD EPYC, Intel Xeon).", "a r²SCAN search for a saddle in VASP, from an elastic band, with the guest's force constants and a descent to its ends (163 atoms): 18,134 s on 32 vCPUs (AMD EPYC).", "PBEsol single points in VASP, with and without spin, 4 runs (162 to 163 atoms): 2,587 to 3,527 s each on 16 vCPUs (AMD EPYC, Intel Xeon).", "a search for single sites' forms with the learned potential PET-MAD-S 1.6, which only proposes structures, 2 runs (161 atoms): 650 to 816 s each on 4 vCPUs (AMD EPYC).", "a search for single sites' forms with the learned potential PET-OMat-S 1.0, which only proposes structures, 2 runs (161 atoms): 433 to 639 s each on 4 vCPUs (AMD EPYC).", "a r²SCAN relaxation in VASP, 2 runs (161 atoms): 1,402 to 1,714 s each on 32 vCPUs (AMD EPYC, Intel Xeon).", "a search for the guest's forms at a vacancy with the learned potential PET-MAD-S 1.6, which only proposes structures, 4 runs (162 atoms): 386 to 557 s each on 8 vCPUs (AMD EPYC).", "a search for the guest's forms at a vacancy with the learned potential PET-OMat-S 1.0, which only proposes structures, 2 runs (162 atoms): 227 to 253 s each on 8 vCPUs (AMD EPYC)."]}